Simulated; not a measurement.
{"formula": "RaAl2Se4", "space_group": "I422", "property": "effective masses", "method": {"name": "r²SCAN+rVV10 without spin–orbit coupling or phonons, as the bare bands' conductivity masses, averaged over each edge's carriers at 300 K", "program": "The DFT code and BoltzTraP2 26.3.1", "known_error": "In our tests against HSE06 with spin–orbit coupling, r²SCAN's mean masses were 8% off for the electrons of 12 semiconductors and 13% off for the holes of nine, which were mostly too light."}, "notes": ["A carrier's mass is the harmonic mean over directions.", "The distance to the next band is the least at one k-point, among the states within 0.1 eV of the edge.", "Spin–orbit coupling on its heavy atoms can change the masses markedly.", "The remaining notes are on the crystal's structure and ground state.", "Nearly all the compounds of Ra from which the hull is built are copies of like elements' compounds, so a missing competing phase is likelier than usual.", "The gap in r²SCAN+rVV10 is typically 20 to 30% too narrow, by our tests.", "With spin–orbit coupling a gap in r²SCAN+rVV10 is usually too narrow, so it needn't be nearer the real one than the gap without."], "structure": {"cell": {"a": 8.228, "c": 6.161}, "sites": [["Ra", "2a", 0, 0, 0], ["Al", "4c", 0, 0.5, 0], ["Se", "8j", 0.1579, 0.6579, 0.25]], "relaxed_in": "r²SCAN+rVV10", "starting_structure": "a guess, made by putting other elements into a known structure and scaling its cell"}, "values": {"electron_mass_mₑ": 0.31, "electron_masses_by_direction_mₑ": {"in the ab plane": 0.32, "along c": 0.3}, "electron_density_of_states_mass_mₑ": 0.3, "effective_density_of_conduction_states_at_300_K_per_cm3": 4.1e+18, "conduction_bottom_at": "Γ", "distance_to_the_next_conduction_band_eV": 0.56, "hole_mass_mₑ": 1.6, "hole_masses_by_direction_mₑ": {"in the ab plane": 2.5, "along c": 0.93}, "hole_density_of_states_mass_mₑ": 2.7, "effective_density_of_valence_states_at_300_K_per_cm3": 1.1e+20, "valence_top_at": "Γ", "distance_to_the_next_valence_band_eV": 0.0}, "ground_state": {"method": "r²SCAN+rVV10", "program": "dft", "energy_above_hull_meV_per_atom": 7, "magnetic_order": "none"}, "notes_on_the_results": {"notes": ["The remaining notes are on the crystal's structure and ground state.", "The crystal lies 7 meV per atom above another structure of this formula, one built by analogy with a form of BaAl₂Se₄, in space group Cccm."]}, "run_times": {"this_property": ["r²SCAN+rVV10 single point with band energies, 2 runs (7 atoms, 45 k-points): 47 s (bands at 36 k-points) and 73 s (bands at 83 k-points) on 4 vCPUs (Intel Xeon).", "r²SCAN+rVV10 single point with band energies, 4 runs (7 atoms, 45 k-points): from 20 s (bands at 187 k-points) to 40 s (bands at 320 k-points) on 16 vCPUs (Intel Xeon), summing to 2.2 min.", "BoltzTraP2, band interpolation and Boltzmann transport (7 atoms, 5 bands, 533 irreducible k-points): 15 s on 4 vCPUs (AMD EPYC).", "Together these used 45 vCPU-minutes."]}}